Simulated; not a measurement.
{"formula": "YBi3Ti3O12", "space_group": "Pc", "property": "Bader charges", "method": {"name": "r²SCAN, with Bader's analysis of the density", "program": "our DFT code", "known_error": "In our tests on over 100 crystals, our DFT code's and VASP's mean charges of an element differed by 0.01 e in the median, and by about 0.3 e at most, in perchlorates, where our DFT code's match a calculation with all the electrons."}, "notes": ["Sites are numbered by element in the order of the structure's list, and are given only where an element's atoms differ by 0.05 e or more.", "A Bader charge is not an oxidation state: in a salt it's usually smaller, and in an alloy it also counts how the atoms share the space.", "Our own script averages the atoms' charges, and gives any maximum of the density on a bond between two like atoms of a non-metal or metalloid to those atoms.", "The values leave out spin–orbit coupling."], "structure": {"cell": {"a": 16.981, "b": 5.341, "c": 5.407, "beta": 99.17}, "sites": [["Y", "2a", 0, 0.2353, 0.0138], ["Bi", "2a", 0.2657, 0.2334, 0.117], ["Bi", "2a", 0.5658, 0.2633, 0.2817], ["Bi", "2a", 0.7203, 0.2289, 0.8377], ["Ti", "2a", 0.1179, 0.2643, 0.6061], ["Ti", "2a", 0.3925, 0.2575, 0.7247], ["Ti", "2a", 0.8801, 0.2599, 0.4921], ["O", "2a", 0.0066, 0.3473, 0.6061], ["O", "2a", 0.0906, 0.0471, 0.3352], ["O", "2a", 0.1334, 0.4345, 0.9546], ["O", "2a", 0.231, 0.1793, 0.6987], ["O", "2a", 0.3555, 0.4947, 0.4575], ["O", "2a", 0.3662, 0.0168, -0.0103], ["O", "2a", 0.4947, 0.2818, 0.7749], ["O", "2a", 0.6378, 0.006, 0.0783], ["O", "2a", 0.6373, 0.493, 0.5761], ["O", "2a", 0.7748, 0.179, 0.4533], ["O", "2a", 0.8783, 0.4413, 0.817], ["O", "2a", 0.9173, 0.0414, 0.2515]], "relaxed_in": "r²SCAN", "starting_structure": "a guess, made by putting other elements into another crystal's structure, and relaxing or resizing it with learned potentials"}, "values": {"mean_charges_e": {"Y": 2.25, "Bi": 1.99, "Ti": 2.3, "O": -1.26}, "charges_of_unlike_sites_e": {"O1": -1.35, "O2": -1.31, "O3": -1.26, "O4": -1.28, "O5": -1.28, "O6": -1.27, "O7": -1.14, "O8": -1.23, "O9": -1.23, "O10": -1.21, "O11": -1.26, "O12": -1.33}, "mean_basin_volumes_Å3": {"Y": 11.8, "Bi": 18.2, "Ti": 7.1, "O": 12.9}}, "ground_state": {"method": "r²SCAN", "program": "our DFT code", "energy_above_hull_meV_per_atom": 0, "magnetic_order": "none"}, "notes_on_the_results": {"notes": ["The remaining notes are on the crystal's structure and ground state.", "Without spin–orbit coupling, a wide gap in r²SCAN of an oxide of Bi is typically within about 10% of the measured edge of absorption."]}, "run_times": {"this_property": ["Our DFT code, r²SCAN single point with Bader charges (38 atoms, 84 k-points): 40 s on 16 vCPUs (AMD EPYC)."]}}